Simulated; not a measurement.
{"step": "SiHI* → SiI* + H*", "face": "tetragonal WSi₂(112)", "method": "r²SCAN+rVV10 single points in two plane-wave PAW programs, our DFT code and VASP 6.6.1 (at 600 eV, mostly on its GW or hard potentials, with real-space projectors and from a rough start in RPBE), on a saddle and the minima on its two sides, as rev-vdW-DF2 made them from a learned potential's path. They share the slab of 84 atoms, the k-mesh and the smearing. Both values are without spin, so that they can be compared. rev-vdW-DF2 found no moment at the saddle, though r²SCAN may have a lower, magnetic state. The minima needn't be the lowest states of the reactants and products, and a star marks what is adsorbed. This tests the programs, and says nothing of the functional's own error.", "bonded": {"before": "Si to 2 Si and 1 W; H to 1 W", "top": "Si to 2 Si and 1 W; H to 1 W", "after": "Si to 2 Si and 1 W; H to 1 Si and 1 W"}, "top_above_the_minimum_before_it_eV": {"our DFT code": 0.064, "VASP": 0.065, "difference": "0.001 eV, of values near zero"}, "top_above_the_minimum_after_it_eV": {"our DFT code": 0.115, "VASP": 0.115, "difference": "0.000 eV, 0.0% of their mean size"}, "run_times": ["r²SCAN+rVV10 single point on a slab in our DFT code, with a search for lower electronic states, 3 runs (87 atoms): 109 to 159 s each on 16 vCPUs (AMD EPYC)."]}